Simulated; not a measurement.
{"property": "energy of slip along a plane", "host": "AlSb", "host_structure": "zinc-blende", "slip": "slip by 1/2[1 -1 0] on (1 1 1), in the shuffle set", "condition": "2×10²⁰ free electrons per cm³", "series": ["The slip by 1/2[1 -1 0] on (1 1 1), in the shuffle set in zinc-blende AlSb, by free carriers"], "definition": "It's the generalised stacking-fault energy: the excess over the perfect crystal, for each unit of area, as the crystal above a plane slips on that below. Its highest value is the unstable fault energy, and isn't a dislocation's Peierls barrier. On the straight path the atoms and the cell relax only along the normal. Its second half mirrors its first. On the free path they also relax sideways, at right angles to the vector. No atom relaxes along the vector, and the plane keeps its smallest cell, so a lower route may exist. The carriers have a uniform background of opposite charge in place of dopants, in the neutral crystal's lattice. The smearing weakens their binding, and a deep level can draw only on the carriers of this short cell.", "method": "r²SCAN, with plane waves and PAW, in a leaning periodic cell of 12 atoms with no vacuum, and one slip plane in its 21 Å. The learned potential PET-MAD mapped 165 shifts, up to 1.5 Å to either side of the straight path, in the unstrained neutral crystal. Its lowest route gave the free path's starts. The plane waves faded out smoothly about a cutoff of 300 eV, with Gaussian smearing of 0.1 eV, and energies are taken to zero width. It was relaxed on 9×9×1 (generalised) k-points, and its energy is on 19×19×2 (generalised). The DFT code's search for lower electronic states ran on each final structure, and included magnetic ones. HSE06, PBEsol and LDA repeated the highest points as single points on r²SCAN's structures, at 300, 300 and 300 eV. The structures were scaled by 0.997 for PBEsol and 0.989 for LDA, which brings the pure host to that functional's own volume. HSE06 took the coarser mesh, and its energies add r²SCAN's change from that to the finer one. There is no spin–orbit coupling, and no vibration or temperature. Neighbours are listed out to 3.26 Å, or to 1.22 times the nearest one's distance if that is more.", "known_errors": "The energy of slip hasn't been checked against measurements. Cells half as long again moved six curves' tops by 0.3% on average. A search on a wider grid, with about four times the points, found no lower unbroken path for any of 20 curves drawn at random. The effect of strain or of carriers hasn't been checked against measurements.", "geometry_r2SCAN": {"vector_in_the_printed_cells_ang": [2.184, -3.783, 0.0], "its_length_ang": 4.368, "gap_between_the_atomic_planes_ang": 2.675}, "straight_path": {"highest_energy_mJ_per_m2": {"r2SCAN": 953, "HSE06": 960, "PBEsol": 767, "LDA": 797}, "agreement": "The methods agree on the sign. They span 193, or 22% of their mean size.", "its_share_of_the_vector": 0.5, "steepest_slope_r2SCAN_GPa": 7.38, "curve_r2SCAN": {"share_of_the_vector": [0.062, 0.125, 0.188, 0.25, 0.312, 0.375, 0.438, 0.5], "energy_mJ_per_m2": [21.5, 85.1, 190, 337, 520, 719, 885, 953], "restoring_stress_GPa": [1.57, 3.11, 4.63, 6.13, 7.22, 7.06, 4.63, 0.0], "expansion_along_the_normal_ang": [0.0, 0.0, 0.0, -0.01, -0.01, 0.0, 0.01, 0.0], "shortest_distance_across_the_plane_ang": ["Al–Sb 2.68", "Al–Sb 2.70", "Al–Sb 2.73", "Al–Sb 2.77", "Al–Sb 2.85", "Al–Sb 2.95", "Al–Sb 3.09", "Al–Sb 3.25"]}, "at_the_highest_point_r2SCAN": {"on_the_coarser_mesh_mJ_per_m2": 947, "nearest_inequivalent_atoms": [{"element": "Al", "height_ang": -4.91, "neighbours_ang": "3 Sb at 2.677, 1 Sb at 2.689", "bader_charge_e": 1.8}, {"element": "Sb", "height_ang": -2.22, "neighbours_ang": "1 Al at 2.689, 3 Al at 2.718", "bader_charge_e": -1.7}, {"element": "Al", "height_ang": -1.21, "neighbours_ang": "3 Sb at 2.718, 2 Sb at 3.253", "bader_charge_e": 1.54}, {"element": "Sb", "height_ang": 1.21, "neighbours_ang": "3 Al at 2.708, 2 Al at 3.253", "bader_charge_e": -1.62}, {"element": "Al", "height_ang": 2.19, "neighbours_ang": "1 Sb at 2.686, 3 Sb at 2.708", "bader_charge_e": 1.74}, {"element": "Sb", "height_ang": 4.88, "neighbours_ang": "3 Al at 2.675, 1 Al at 2.686", "bader_charge_e": -1.82}], "cell_ang": [[4.368, 0.0, 0.0], [2.184, 3.783, 0.0], [-1.092, 1.892, 21.4]], "atoms_ang": ["Sb 2.184 3.783 1.336", "Al 2.184 1.261 2.231", "Sb 2.184 1.261 4.908", "Al 4.368 2.522 5.806", "Sb 4.368 2.522 8.494", "Al 2.184 3.783 9.508", "Sb 3.276 1.892 11.919", "Al 1.092 3.153 12.906", "Sb 1.092 3.153 15.592", "Al 3.276 4.414 16.482", "Sb 3.276 4.414 19.164", "Al 3.276 1.892 20.058"]}}, "free_path": {"highest_energy_mJ_per_m2": {"r2SCAN": 869, "HSE06": 874, "PBEsol": 677, "LDA": 703}, "agreement": "The methods agree on the sign. They span 197, or 25% of their mean size.", "its_share_of_the_vector": 0.5, "curve_r2SCAN": {"share_of_the_vector": [0.062, 0.125, 0.188, 0.25, 0.312, 0.375, 0.438, 0.5, 0.562, 0.625, 0.688, 0.75, 0.812, 0.875, 0.938], "energy_mJ_per_m2": [21.4, 84.0, 186, 325, 496, 673, 814, 869, 814, 673, 496, 325, 186, 84.0, 21.4], "restoring_stress_GPa": [1.57, 3.04, 4.44, 5.76, 6.61, 6.15, 3.82, 0.0, -3.82, -6.15, -6.59, -5.75, -4.44, -3.04, -1.57], "expansion_along_the_normal_ang": [0.0, -0.01, -0.01, -0.02, -0.04, -0.06, -0.08, -0.1, -0.08, -0.06, -0.04, -0.02, -0.01, -0.01, 0.0], "move_to_the_side_ang": [-0.02, -0.07, -0.17, -0.24, -0.32, -0.46, -0.57, -0.62, -0.57, -0.46, -0.31, -0.25, -0.17, -0.07, -0.02], "shortest_distance_across_the_plane_ang": ["Al–Sb 2.68", "Al–Sb 2.70", "Al–Sb 2.72", "Al–Sb 2.77", "Al–Sb 2.84", "Al–Sb 2.93", "Al–Sb 3.05", "Al–Sb 3.21", "Al–Sb 3.05", "Al–Sb 2.93", "Al–Sb 2.83", "Al–Sb 2.77", "Al–Sb 2.72", "Al–Sb 2.70", "Al–Sb 2.68"]}, "at_the_highest_point_r2SCAN": {"on_the_coarser_mesh_mJ_per_m2": 862, "nearest_inequivalent_atoms": [{"element": "Al", "height_ang": -4.84, "neighbours_ang": "2 Sb at 2.677, 2 Sb at 2.683", "bader_charge_e": 1.8}, {"element": "Sb", "height_ang": -2.16, "neighbours_ang": "1 Al at 2.664, 1 Al at 2.685, 2 Al at 2.739", "bader_charge_e": -1.71}, {"element": "Al", "height_ang": -1.16, "neighbours_ang": "1 Sb at 2.664, 2 Sb at 2.739, 2 Sb at 3.211", "bader_charge_e": 1.56}, {"element": "Sb", "height_ang": 1.16, "neighbours_ang": "1 Al at 2.683, 2 Al at 2.732, 2 Al at 3.211", "bader_charge_e": -1.62}, {"element": "Al", "height_ang": 2.17, "neighbours_ang": "2 Sb at 2.683, 2 Sb at 2.732", "bader_charge_e": 1.74}, {"element": "Sb", "height_ang": 4.85, "neighbours_ang": "3 Al at 2.675, 1 Al at 2.682", "bader_charge_e": -1.83}], "cell_ang": [[4.368, 0.0, 0.0], [2.184, 3.783, 0.0], [-1.63, 1.581, 21.303]], "atoms_ang": ["Sb 2.350 3.879 1.385", "Al 2.350 1.357 2.280", "Sb 2.373 1.370 4.956", "Al 4.561 2.633 5.857", "Sb 4.354 2.514 8.532", "Al 2.123 3.748 9.532", "Sb 2.900 1.674 11.857", "Al 0.686 2.918 12.863", "Sb 0.723 2.939 15.545", "Al 2.906 4.200 16.435", "Sb 2.910 4.202 19.116", "Al 2.909 1.680 20.010"]}}, "perfect_crystal_r2SCAN": {"space_group": "F-43m (216)", "unstrained_cell_to_which_the_indices_refer": {"a_ang": 6.178, "b_ang": 6.178, "c_ang": 6.178, "alpha": 90.0, "beta": 90.0, "gamma": 90.0}, "bulk_modulus_at_fixed_shape_and_sites_GPa": 56, "unstrained_gap_eV": 1.5, "atoms": [{"element": "Sb", "neighbours_ang": "4 Al at 2.675", "bader_charge_e": -1.84}, {"element": "Al", "neighbours_ang": "4 Sb at 2.675", "bader_charge_e": 1.83}]}, "run_times": ["r²SCAN relaxation of the perfect crystal, in the DFT code (2 atoms): 8 s on 8 vCPUs (AMD EPYC).", "a search of paths of slip on the learned potential PET-MAD (8 atoms): 22 s on 16 vCPUs (AMD EPYC).", "r²SCAN single points of the perfect crystal, in the DFT code (12 atoms): 48 s on 8 vCPUs (Intel Xeon).", "r²SCAN relaxations and single points along a slip, in the DFT code, 3 runs (12 atoms): 110 to 1,059 s each on 16 vCPUs (AMD EPYC, AMD EPYC 9755).", "HSE06 single points on r²SCAN's structures, in the DFT code (12 atoms): 208 s on 16 vCPUs (AMD EPYC 9755).", "PBEsol search for the perfect crystal's volume, in the DFT code (2 atoms): 4 s on 8 vCPUs (AMD EPYC).", "PBEsol single points on r²SCAN's structures, in the DFT code (12 atoms): 93 s on 16 vCPUs (Intel Xeon).", "LDA search for the perfect crystal's volume, in the DFT code (2 atoms): 4 s on 8 vCPUs (AMD EPYC).", "LDA single points on r²SCAN's structures, in the DFT code (12 atoms): 65 s on 16 vCPUs (AMD EPYC)."]}